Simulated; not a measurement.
{"property": "nucleation of a metal on a surface: a small cluster, flat against heaped", "metal": "Zn", "atoms": 2, "substrate": "bare rutile TiO₂(110)", "series": ["Zn clusters on bare rutile TiO₂(110), by the number of atoms", "Clusters of 2 atoms on bare rutile TiO₂(110), by the metal", "Clusters of 2 Zn atoms, by the substrate"], "slab": "The slab was cut from the bulk crystal, with 3 trilayers, of which the lowest is held. Its back has split water, which stands in for the crystal below. Its cell has 126 atoms. Binding on this face swings with the number of layers. The slab's highest filled level lies in its lower half, about 0.3 eV inside the upper half's gap.", "method": "Plane-wave PAW DFT, with a dipole correction, a 2×2 k-mesh and 0.03 eV of Gaussian smearing, from which the energies are extrapolated to none. r²SCAN+rVV10 (cutoff 570 eV) chose the structures. PBEsol (510 eV) and rev-vdW-DF2 (510 eV) relaxed those again wherever they give a value, with no wider search. All are on r²SCAN+rVV10's lattice. HSE06+D3(BJ) (510 eV) gives single points on r²SCAN+rVV10's structures. In the DFT code each final energy had a search for lower electronic states with collinear spins, which doesn't try every magnetic order. There is no spin–orbit, zero-point or thermal term, and no vibrations were calculated. The free atom is in each method's lowest state, which needn't be the real atom's.", "search": "The learned potentials PET-MAD-S v1.6.0 and PET-OMat-S v1.0.0 (with D3) and a third one relaxed 350 random, grown and altered starts, and any that split or came within 4.3 Å of its periodic image was dropped. r²SCAN+rVV10 at 450 eV on a 1×1 k-mesh shifted off Γ began to relax 16 of their low structures, and went on with 6, of which 3 had the full settings. A potential also chose some of the relaxations' steps, but every structure here ends on DFT's own forces (at most 0.06 eV/Å, or 0.08 in the other relaxed methods).", "definitions": "A cluster is heaped if an atom sits on top of others, or stands over 1.2 Å above one and clearly further from the slab, so an upright one counts. Any other is called flat, and can be tilted, puckered or even three-dimensional. Either may be a saddle. One under which a bond of the slab has parted counts apart, as reacted. Reactions, alloying and defects weren't searched for. But for their difference, the energies are of the lower of flat and heaped, and a positive binding is a gain.", "known_errors": "This method missed our own marks against measurements. In r²SCAN+rVV10, dimers' binding on metals had a median error of 47% (0.09 eV; always guessing the measured median gives 34%), too strong in 6 of 14, with the right sign in 10 of 11 changes over 0.1 eV. Lone atoms' binding, nearly all on metals, had a median error of 26% (0.53 eV; always guessing the measured median gives 15%), too strong in 21 of 26, with the right sign in 48 of 62 changes over 0.1 eV. Whether the flat cluster of six is the lower gave the observed wetting in 50 of 59 pairs, and wrongly said 'wets' in 9 and 'does not wet' in 0, while guessing that metals alone are wetted gets 50. No nitride, silica or passivated face was among these. A search of twice the effort from another seed, on 25 random pairs of this sort, ended over 0.1 eV lower for 8 of 129 structures and as much higher for 1 (by at most 1.2 eV, or 11% of that one's binding against free atoms). It found 6 forms that the first hadn't, and missed 3. With a denser mesh (and a metal one layer thicker) or a wider sheet, the binding per atom of 12 clusters of four against free atoms moved by at most 0.09 eV (2%). Heaped less flat moved by at most 0.11 eV (10% of its mean size), but for one case whose new search missed the lowest heap, by 2.0 eV.", "doubts": ["Some of these results are doubtful; see the notes after them."], "energies_eV": {"heaped less flat, for the whole cluster (positive if flat is lower)": {"r²SCAN+rVV10": 0.64, "PBEsol": 0.62, "rev-vdW-DF2": 0.43, "HSE06+D3(BJ)": 0.47}, "binding per atom, against lone adatoms": {"r²SCAN+rVV10": 0.51, "PBEsol": 0.53, "rev-vdW-DF2": 0.19, "HSE06+D3(BJ)": 0.22}, "binding of the last atom, against a lone adatom": {"r²SCAN+rVV10": 1.02, "PBEsol": 1.06, "rev-vdW-DF2": 0.37, "HSE06+D3(BJ)": 0.44}, "energy per atom over the bulk metal": {"r²SCAN+rVV10": 0.78, "PBEsol": 0.8, "rev-vdW-DF2": 0.63}, "binding per atom, against free atoms": {"r²SCAN+rVV10": 0.9, "PBEsol": 0.78, "rev-vdW-DF2": 0.48, "HSE06+D3(BJ)": 0.54}}, "agreement_on_the_sign": {"heaped less flat, for the whole cluster (positive if flat is lower)": "all 4 methods agree", "binding per atom, against lone adatoms": "all 4 methods agree"}, "structures_in_r²SCAN+rVV10": {"surface_cell_ang": [[10.97, 0.0], [3.31, 10.46]], "flat": {"shape": "a line", "raised_atoms": 0, "distances_between_neighbours_ang": [2.5], "each_atom's_nearest_in_the_slab_ang": ["O 1.93", "O 1.93"], "heights_over_the_clean_slab's_highest_atom_but_H_ang": [0.81, 0.81], "largest_move_of_a_slab_atom_but_H_ang": 0.23, "bader_charge_e": 1.41, "atoms'_Hirshfeld_moments_muB": [0.0, 0.0], "moment_of_the_cell_muB": -0.7, "work_function_eV": 4.11, "binding_within_the_cluster_lifted_off_and_frozen_eV": -0.04, "binding_of_that_frozen_cluster_to_the_slab_eV": 1.84, "distance_to_its_periodic_image_ang": 9.7, "atoms_from_its_middle_ang": ["Zn -0.74 1.01 0.00", "Zn 0.74 -1.01 0.00"], "nearest_slab_atoms_ang": ["O 1.80 -2.46 -0.71", "O -1.80 2.45 -0.71", "O 0.45 1.84 -1.92", "O -1.90 0.12 -1.92", "O 1.89 -0.12 -1.93", "O -0.46 -1.85 -1.93", "Ti 0.00 0.00 -2.40", "Ti -0.71 3.54 -1.93", "Ti -3.17 1.74 -1.93", "Ti 3.16 -1.75 -1.93", "Ti 0.71 -3.55 -1.93"]}, "heaped": {"shape": "a line", "raised_atoms": 1, "distances_between_neighbours_ang": [2.43], "each_atom's_nearest_in_the_slab_ang": ["O 2.01, O 2.01, O 2.24", "O 4.05"], "heights_over_the_clean_slab's_highest_atom_but_H_ang": [1.01, 2.99], "largest_move_of_a_slab_atom_but_H_ang": 0.37, "bader_charge_e": 0.89, "atoms'_Hirshfeld_moments_muB": [-0.2, -0.5], "moment_of_the_cell_muB": -1.5, "work_function_eV": 4.38, "binding_within_the_cluster_lifted_off_and_frozen_eV": -0.11, "binding_of_that_frozen_cluster_to_the_slab_eV": 1.27, "distance_to_its_periodic_image_ang": 10.4, "atoms_from_its_middle_ang": ["Zn -0.41 0.57 -0.99", "Zn 0.41 -0.57 0.99"], "nearest_slab_atoms_ang": ["O 0.08 2.24 -2.00", "O -2.16 0.61 -2.00", "O 0.13 -0.17 -3.03", "Ti -1.15 1.59 -3.40"]}}, "states_in_HSE06+D3(BJ)": {"flat": {"moment_of_the_cell_muB": -2.0, "highest_filled_and_lowest_empty_level_on_the_mesh_from_the_vacuum_eV": [-4.09, -3.92]}, "heaped": {"moment_of_the_cell_muB": -2.0, "work_function_eV": 4.25}, "clean slab": {"band_edges_from_the_vacuum_on_a_2x2_mesh_through_Gamma_eV": [-8.27, -4.88]}, "D3's_part_of_heaped_less_flat_which_can_jump_with_coordination_eV": 0.23}, "lone_adatom": {"binding_against_the_free_atom_eV": {"r²SCAN+rVV10": 0.39, "PBEsol": 0.25, "rev-vdW-DF2": 0.29, "HSE06+D3(BJ)": 0.32}, "in_r²SCAN+rVV10": {"each_atom's_nearest_in_the_slab_ang": ["O 2.15"], "heights_over_the_clean_slab's_highest_atom_but_H_ang": [1.09], "largest_move_of_a_slab_atom_but_H_ang": 0.14, "bader_charge_e": 0.27, "atoms'_Hirshfeld_moments_muB": [0.0], "moment_of_the_cell_muB": 0.0, "highest_filled_and_lowest_empty_level_on_the_mesh_from_the_vacuum_eV": [-5.94, -5.07]}}, "free_atom's_unpaired_electrons": {"r²SCAN+rVV10": 0.0, "PBEsol": 0.0, "rev-vdW-DF2": 0.0, "HSE06+D3(BJ)": 0.0}, "bulk_metal_cohesive_energy_eV": {"r²SCAN+rVV10": 1.69, "PBEsol": 1.58, "rev-vdW-DF2": 1.1}, "clean_slab_in_r²SCAN+rVV10": {"band_edges_from_the_vacuum_on_a_2x2_mesh_through_Gamma_eV": [-7.53, -5.3]}, "notes_on_the_results": {"doubts": ["The program questioned the state or energy of the heaped cluster in HSE06+D3(BJ) (excitonic_instability)."]}, "run_times": ["relaxations with a learned potential, and not DFT, 6 runs (127 to 128 atoms): 1 to 24 s each on one shared H100.", "search for a cluster's structures on the learned potential PET-MAD-S v1.6.0, 2 runs (127 to 128 atoms): 271 to 686 s each on 8 vCPUs (AMD EPYC, Intel Xeon).", "search for a cluster's structures on the learned potential PET-OMat-S v1.0.0, 2 runs (127 to 128 atoms): 182 to 551 s each on 8 vCPUs (AMD EPYC, Intel Xeon).", "r²SCAN+rVV10 points of a first look at a cluster, in the DFT code, 9 runs (127 to 128 atoms): 10 to 14 s each on one H100.", "r²SCAN+rVV10 points of a first look at a cluster (first steps chosen on PET-MAD-S v1.6.0, corrected to them), in the DFT code, 5 runs (127 to 128 atoms): 20 to 32 s each on one H100.", "r²SCAN+rVV10 points of a first look at a cluster (first steps chosen on PET-OMat-S v1.0.0, corrected to them), in the DFT code, 8 runs (127 to 128 atoms): 19 to 34 s each on one H100.", "r²SCAN+rVV10 points that relax a cluster (first steps chosen on PET-OMat-S v1.0.0, corrected to them), in the DFT code, 5 runs (127 to 128 atoms): 14 to 32 s each on one H100.", "r²SCAN+rVV10 points that relax a cluster, in the DFT code, 2 runs (127 to 128 atoms): 9 to 22 s each on one H100.", "r²SCAN+rVV10 points that relax a cluster (first steps chosen on PET-MAD-S v1.6.0, corrected to them), in the DFT code, 3 runs (127 to 128 atoms): 17 to 38 s each on one H100.", "r²SCAN+rVV10 points that relax a cluster, with the search for lower states (first steps chosen on PET-OMat-S v1.0.0, corrected to them), in the DFT code, 3 runs (127 to 128 atoms): 37 to 84 s each on one H100.", "r²SCAN+rVV10 points that relax a cluster, with the search for lower states (first steps chosen on PET-MAD-S v1.6.0, corrected to them), in the DFT code, 2 runs (127 to 128 atoms): 42 to 77 s each on one H100.", "PBEsol points that relax a cluster, with the search for lower states (first steps chosen on PET-OMat-S v1.0.0, corrected to them), in the DFT code (128 atoms): 48 s on one H100.", "rev-vdW-DF2 points that relax a cluster, with the search for lower states (first steps chosen on PET-OMat-S v1.0.0, corrected to them), in the DFT code (128 atoms): 54 s on one H100.", "HSE06+D3(BJ) single point of a cluster on its slab, with the search for lower states, in the DFT code, 3 runs (127 to 128 atoms): 104 to 499 s each on one H100.", "r²SCAN+rVV10 single points of a cluster lifted off its slab, with the search for lower states, in the DFT code, 2 runs (2 atoms): 9 to 15 s each on one H100.", "PBEsol points that relax a cluster, with the search for lower states (first steps chosen on PET-MAD-S v1.6.0, corrected to them), in the DFT code, 2 runs (127 to 128 atoms): 32 to 59 s each on one H100.", "rev-vdW-DF2 points that relax a cluster, with the search for lower states (first steps chosen on PET-MAD-S v1.6.0, corrected to them), in the DFT code, 2 runs (127 to 128 atoms): 61 to 65 s each on one H100.", "r²SCAN+rVV10 relaxation of a clean slab (126 atoms): 274 s on 16 vCPUs (AMD EPYC).", "test of whether clusters break a slab's bonds, on the learned potential PET-MAD-S v1.6.0 (130 atoms): 216 s on 4 vCPUs (Intel Xeon).", "test of whether clusters break a slab's bonds, on the learned potential PET-OMat-S v1.0.0 (130 atoms): 292 s on 4 vCPUs (Intel Xeon).", "drawing of a cluster's random starts, 14 runs (127 to 132 atoms): 2 to 5 s each on 4 vCPUs (AMD EPYC, Intel Xeon).", "PBEsol relaxation of a clean slab, 2 runs (126 atoms): 44 to 120 s each on 16 vCPUs (AMD EPYC).", "rev-vdW-DF2 relaxation of a clean slab, 2 runs (126 atoms): 45 to 141 s each on 16 vCPUs (AMD EPYC).", "r²SCAN+rVV10 single point of a clean slab, with the search for lower states, in the DFT code (126 atoms): 204 s on 16 vCPUs (AMD EPYC).", "r²SCAN+rVV10 states of a free atom in the DFT code (1 atoms): 24 s on 8 vCPUs (AMD EPYC).", "r²SCAN+rVV10 relaxation of a bulk metal in the DFT code (2 atoms): 16 s on 8 vCPUs (AMD EPYC).", "r²SCAN+rVV10 single point of a clean slab, for its band edges, in the DFT code (126 atoms): 11 s on one H200.", "PBEsol single point of a clean slab, with the search for lower states, in the DFT code (126 atoms): 107 s on 16 vCPUs (AMD EPYC).", "PBEsol states of a free atom in the DFT code (1 atoms): 13 s on 8 vCPUs (AMD EPYC).", "PBEsol relaxation of a bulk metal in the DFT code (2 atoms): 9 s on 8 vCPUs (AMD EPYC).", "rev-vdW-DF2 single point of a clean slab, with the search for lower states, in the DFT code (126 atoms): 108 s on 16 vCPUs (AMD EPYC).", "rev-vdW-DF2 states of a free atom in the DFT code (1 atoms): 20 s on 8 vCPUs (AMD EPYC).", "rev-vdW-DF2 relaxation of a bulk metal in the DFT code (2 atoms): 12 s on 8 vCPUs (AMD EPYC).", "HSE06+D3(BJ) single point of a clean slab, with the search for lower states, in the DFT code (126 atoms): 60 s on one H200.", "HSE06+D3(BJ) states of a free atom in the DFT code (1 atoms): 50 s on 8 vCPUs (AMD EPYC).", "HSE06+D3(BJ) single point of a clean slab, for its band edges, in the DFT code (126 atoms): 9 s on one H200."]}